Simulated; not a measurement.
{"series": "Local modes of B_Ge(-1) across hosts", "what_changes": "the host", "about": "These values are gathered from the members' own records, and the series may have further members that aren't given here. A pair of members is compared in the methods that have both. The methods disagree on it if two put it in opposite orders, each by more than any stated margin, and it's otherwise too close to tell if one is within that margin. Signs are counted likewise. A percentage is null where the mean size is within the margin. Agreement between methods doesn't show that they're right.", "quantities": [{"quantity": "the harmonic wavenumber of the highest local vibrational mode of the defect's light atoms and their neighbours, in cm⁻¹", "methods_and_checks": ["Plane-wave PAW DFT in VASP, by finite displacements, in cells of 64 to 224 sites. Each method relaxes the defect itself, on one fixed lattice. A mode counts as local only outside the host's phonon bands, so a defect with none may still vibrate faster than one whose mode lies in a gap between them. Another method's value is for the mode that is highest in r²SCAN, though it may not be that method's own highest. It's r²SCAN's value times their ratio, which may be from a smaller cell or fewer k-points. A small v is a vacancy. For modes of heavier atoms, r²SCAN passed a check against 45 measured lines in semiconductors, with none in an oxide. It found no mode for one. Its harmonic values of the rest were 2.0% off on average and 9% at worst, and its changes between defects in one host were 8% off, with the right sign in 269 of the 270 that were over 3%. HSE06 was about 2% off, and PBEsol and RPBE 3 to 4% too low."], "members": [{"member": "SiGe, ordered as zinc blende (the real alloy is random)", "note": "In r²SCAN it lies 42% above the host's phonon bands. The light atom with the largest share is B (81%), which is nearest to Si at 2.10 Å and Si at 2.10 Å.", "r²SCAN": 591.0, "HSE06": 604.0, "PBEsol": 592.0, "RPBE": 599.0}, {"member": "germanium", "note": "In r²SCAN it lies 80% above the host's phonon bands. The light atom with the largest share is B (93%), which is nearest to Ge at 2.16 Å and Ge at 2.16 Å.", "r²SCAN": 533.0, "HSE06": 546.0, "PBEsol": 531.0, "RPBE": 543.0}, {"member": "quartz-type GeO₂", "note": "In r²SCAN it lies in the gap between the host's phonon bands, from 613 to 855 cm⁻¹. The light atom with the largest share is B (48%), which is nearest to O at 1.47 Å and O at 1.48 Å.", "r²SCAN": 799.0, "HSE06": 818.0, "PBEsol": 777.0, "RPBE": 768.0}], "agreement": {"margin": 10.0, "all methods": {"on_each_member's_sign": {"agree": 3, "disagree": 0}, "on_each_pair's_order": {"agree": 3, "disagree": 0}}, "HSE06 against r²SCAN": {"on_each_member's_sign": {"agree": 3, "disagree": 0}, "on_each_pair's_order": {"agree": 3, "disagree": 0}, "mean_difference": 15.0, "mean_absolute_difference_as_percent_of_the_mean_size": 2.3, "mean_absolute_difference_in_changes_between_members_as_percent_of_their_mean_size": 2.3}, "PBEsol against r²SCAN": {"on_each_member's_sign": {"agree": 3, "disagree": 0}, "on_each_pair's_order": {"agree": 3, "disagree": 0}, "mean_difference": -7.67, "mean_absolute_difference_as_percent_of_the_mean_size": 1.3, "mean_absolute_difference_in_changes_between_members_as_percent_of_their_mean_size": 8.6}, "RPBE against r²SCAN": {"on_each_member's_sign": {"agree": 3, "disagree": 0}, "on_each_pair's_order": {"agree": 3, "disagree": 0}, "mean_difference": -4.33, "mean_absolute_difference_as_percent_of_the_mean_size": 2.5, "mean_absolute_difference_in_changes_between_members_as_percent_of_their_mean_size": 15.4}}}]}